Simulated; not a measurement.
{"series": "Adsorption of TiCl4 on hydroxylated HfO₂, beyond DFT", "what_changes": "its form and face", "about": "These values are gathered from the members' own records, and the series may have further members that aren't given here. A pair of members is compared in the methods that have both. The methods disagree on it if two put it in opposite orders, each by more than any stated margin, and it's otherwise too close to tell if one is within that margin. Signs are counted likewise. A percentage is null where the mean size is within the margin. Agreement between methods doesn't show that they're right.", "quantities": [{"quantity": "adsorption energy, in eV", "methods_and_checks": ["Plane-wave PAW DFT, with one adsorbate in a periodic slab's cell. A learned potential proposed the poses, r²SCAN+rVV10 relaxed the best, and the other functionals took its lowest structure, which they relaxed again on metals and left as it was elsewhere, so another form may be lower in them. Each value is for the lowest structure found in which the adsorbate stays whole, counted from the clean slab and the free adsorbate, and is negative for binding. A member that reacted in every start, or in effect in its lowest structure, is missing. Reactions weren't searched for and no barrier was calculated, so a member with no remark on a lower product may be only metastable too. Members can also differ in their cell, as each one's coverage shows, and unlike surfaces in their slab's thickness and in how fully they're ended. The methods beyond DFT are single points on r²SCAN+rVV10's structures. The RPA takes the whole slab and PBEsol's orbitals, and rSE adds renormalised single excitations. A CCSD(T)-corrected value is RPA+rSE's on the slab, or failing that r²SCAN+rVV10's, plus CCSD(T)'s difference from it on a capped cluster."], "members": [{"member": "hydroxylated monoclinic HfO₂(-111), with 2.3 terminal OH and 2.3 bridging OH per nm²", "note": "0.8 per nm²; Ti bonded to the surface's O at 1.75 Å, hydrogen-bonded, with 1 O–H bond of the slab opened; in r²SCAN+rVV10 its class is unchecked against measurements; in RPA+rSE its class is unchecked against measurements", "RPA+rSE": -2.44, "RPA": -2.23, "r²SCAN+rVV10": -2.45, "rev-vdW-DF2": -1.99, "RPBE-D3": -1.87, "HSE06-D3": -2.73, "ωB97M-V": -2.6}, {"member": "hydroxylated monoclinic HfO₂(001), with 7.6 bridging OH per nm²", "note": "0.9 per nm²; Ti bonded to the surface's O at 1.90 Å, hydrogen-bonded; in r²SCAN+rVV10 its class is unchecked against measurements; in RPA+rSE its class is unchecked against measurements", "RPA+rSE": -2.36, "RPA": -1.92, "r²SCAN+rVV10": -2.17, "rev-vdW-DF2": -1.72, "RPBE-D3": -1.48, "HSE06-D3": -2.4, "ωB97M-V": -2.3}, {"member": "amorphous HfO₂ with 6.7 OH per nm²", "note": "0.8 per nm²; Ti bonded to the surface's O at 1.71 Å, hydrogen-bonded, with 1 O–H bond of the slab opened, reaching below the outermost atoms; in r²SCAN+rVV10 its class is unchecked against measurements; in RPA+rSE its class is unchecked against measurements", "RPA+rSE": -2.21, "RPA": -2.07, "r²SCAN+rVV10": -2.26, "rev-vdW-DF2": -1.87, "RPBE-D3": -1.85, "HSE06-D3": -2.45, "ωB97M-V": -2.45}], "agreement": {"margin": 0.05, "all methods": {"on_each_member's_sign": {"agree": 3, "disagree": 0}, "on_each_pair's_order": {"agree": 1, "disagree": 1, "too_close_to_tell": 1}}, "RPA against RPA+rSE": {"on_each_member's_sign": {"agree": 3, "disagree": 0}, "on_each_pair's_order": {"agree": 2, "disagree": 1}, "mean_difference": 0.263, "mean_absolute_difference_as_percent_of_the_mean_size": 11.3, "mean_absolute_difference_in_changes_between_members_as_percent_of_their_mean_size": 130.4}, "r²SCAN+rVV10 against RPA+rSE": {"on_each_member's_sign": {"agree": 3, "disagree": 0}, "on_each_pair's_order": {"agree": 2, "disagree": 1}, "mean_difference": 0.0433, "mean_absolute_difference_as_percent_of_the_mean_size": 3.6, "mean_absolute_difference_in_changes_between_members_as_percent_of_their_mean_size": 104.3}, "rev-vdW-DF2 against RPA+rSE": {"on_each_member's_sign": {"agree": 3, "disagree": 0}, "on_each_pair's_order": {"agree": 2, "disagree": 1}, "mean_difference": 0.477, "mean_absolute_difference_as_percent_of_the_mean_size": 20.4, "mean_absolute_difference_in_changes_between_members_as_percent_of_their_mean_size": 130.4}, "RPBE-D3 against RPA+rSE": {"on_each_member's_sign": {"agree": 3, "disagree": 0}, "on_each_pair's_order": {"agree": 1, "disagree": 1, "too_close_to_tell": 1}, "mean_difference": 0.603, "mean_absolute_difference_as_percent_of_the_mean_size": 25.8, "mean_absolute_difference_in_changes_between_members_as_percent_of_their_mean_size": 226.1}, "HSE06-D3 against RPA+rSE": {"on_each_member's_sign": {"agree": 3, "disagree": 0}, "on_each_pair's_order": {"agree": 2, "disagree": 0, "too_close_to_tell": 1}, "mean_difference": -0.19, "mean_absolute_difference_as_percent_of_the_mean_size": 8.1, "mean_absolute_difference_in_changes_between_members_as_percent_of_their_mean_size": 108.7}, "ωB97M-V against RPA+rSE": {"on_each_member's_sign": {"agree": 3, "disagree": 0}, "on_each_pair's_order": {"agree": 2, "disagree": 1}, "mean_difference": -0.113, "mean_absolute_difference_as_percent_of_the_mean_size": 6.6, "mean_absolute_difference_in_changes_between_members_as_percent_of_their_mean_size": 130.4}}}]}